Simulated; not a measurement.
{"formula": "SrIrF6", "space_group": "P-1", "property": "Bader charges", "method": {"name": "r²SCAN, with Bader's analysis of the density", "program": "our DFT code", "known_error": "In our tests on over 100 crystals, our DFT code's and VASP's mean charges of an element differed by 0.01 e in the median, and by about 0.3 e at most, in perchlorates, where our DFT code's match a calculation with all the electrons."}, "notes": ["A Bader charge is not an oxidation state: in a salt it's usually smaller, and in an alloy it also counts how the atoms share the space.", "Our own script averages the atoms' charges, and gives any maximum of the density on a bond between two like atoms of a non-metal or metalloid to those atoms.", "The values leave out spin–orbit coupling.", "The remaining notes are on the crystal's structure and ground state.", "With spin–orbit coupling a gap in r²SCAN is usually too narrow, so it needn't be nearer the real one than the gap without.", "The magnetic orders were compared without spin–orbit coupling, which is strong on Ir, and can change which is lowest.", "r²SCAN can choose the wrong magnetic order, or give one to a crystal that really has none."], "caution": "The crystal's structure or ground state is in some doubt; see the notes after the results.", "structure": {"cell": {"a": 4.599, "b": 4.791, "c": 4.821, "alpha": 97.49, "beta": 97.37, "gamma": 97.99}, "sites": [["Sr", "1a", 0, 0, 0], ["Ir", "1h", 0.5, 0.5, 0.5], ["F", "2i", 0.1553, 0.5602, 0.2567], ["F", "2i", 0.2589, 0.1587, 0.5621], ["F", "2i", 0.4436, 0.75, 0.8434]], "relaxed_in": "r²SCAN", "starting_structure": "a guess, made by putting other elements into another crystal's structure, and relaxing or resizing it with learned potentials"}, "values": {"mean_charges_e": {"Sr": 1.78, "Ir": 2.16, "F": -0.66}, "mean_basin_volumes_Å3": {"Sr": 16.5, "Ir": 12.0, "F": 12.4}}, "ground_state": {"method": "r²SCAN", "program": "our DFT code", "energy_above_hull_meV_per_atom": 0, "magnetic_order": "ferromagnetic", "kind_of_order_is_decided_in_this_method": false}, "notes_on_the_results": {"notes": ["The remaining notes are on the crystal's structure and ground state.", "The crystal's relaxation began in space group R-3 with 8 atoms in the primitive cell, and didn't keep that symmetry.", "The magnetic order is undecided, since the lowest states are too close to rank with confidence.", "Without a U, the gap in r²SCAN of a compound with moments on an open d shell can be several times too narrow."]}, "run_times": {"this_property": ["Our DFT code, r²SCAN single point with Bader charges (8 atoms, 420 k-points, spin-polarised): 24 s on 16 vCPUs (AMD EPYC)."]}}